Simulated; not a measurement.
{"what": "One H atom of 25 eV hits a monolayer of MoS₂, along the normal, as an ion from a plasma would", "aimed_at": "point 1 of an evenly scattered sequence", "series": "Other records change one of the energy, the projectile, the angle, the aim and the surface.", "method": "Born–Oppenheimer dynamics on r²SCAN forces from plane-wave PAW DFT in VASP, at a cutoff of 400 eV, with the PAW files S_GW, Mo_sv_GW and H_GW, the Γ point, Gaussian smearing of 0.08 eV and no dipole correction. Our script moved the atoms by velocity Verlet, with a varying time step. The slab was relaxed in r²SCAN, to forces of 0.01 eV/Å, and starts at rest, with no thermal or zero-point motion. The H arrives as a neutral atom with 25 eV far from the surface, and stands for an ion that has been neutralised on its way in. It starts spin-polarised, and the total spin is free to change. Atoms over 7.1 Å to the side of the first contact have a weak friction, which takes up what would have spread sideways, unless the projectile has touched them or they're off their sites. Spin-polarised states are tried as atoms come loose. They're also tried every 70 steps while a bond is broken. If a trial's state is lower, and the atom or group that gains the moment is loose, that gets the difference back as motion, having been pulled back by too high a state. Otherwise the difference is lost. Whatever comes clear of the slab is taken out of the cell, and its energy is corrected for the rest of its way by calculating it and the slab apart. The run ends 60 fs after the last atom had 1 eV or was on its way out, or at a limit of time or steps. It goes on for up to 510 fs after the hardest collision while a halogen, or a projectile heavier than He, is driven in and most of the energy is potential, since it may then rebound. If a bond has changed, or the slab has gained or lost an atom, it's then relaxed with its back held, which is a sudden quench.", "surface": "The sheet has the bulk crystal's lattice, and hangs free. For this impact it was repeated sideways, to 2.25 times the area. The cell is Mo₃₆S₇₂, over 314 Å², and 3.1 Å thick.", "known_errors": "This is one trajectory, and no yield or mean. The first collision changes smoothly with the aim and the energy, but what leaves and what damage stays can change wholly with a shift of a few tenths of an Å, as a real surface's vibrations would bring. The surface is undamaged, where one under a plasma is soon disordered. The electrons stay in their ground state, so an ion's neutralisation energy and any heating of the electrons are left out. Along the part of its path that lies no more than 1 Å outside the slab, Lindhard and Scharff's formula puts the projectile's loss to them at 1.7 eV (7% of its energy), which is only a rough guide for so slow an atom. The usual cells' sizes and frictions were tested with the learned potential NEP89 and a ZBL repulsion, on 780 impacts of Ar at 25 to 75 eV on 13 surfaces, against cells of about 800 to 1,500 atoms, which for the amorphous ones were wider but no deeper. The projectile's fate was the same in 97%, and the energy that it kept differed by a mean 0.4% of the impact's. Where either cell lost an atom off its top, both lost as many in about 70%. The counts of broken bonds differed by 28% of their mean. The sheet has no substrate, which would stiffen it, and could catch or send back what passes through. This sort of impact hasn't been checked against measurements.", "doubts": ["Some of these results are doubtful; see the notes after them."], "depths": "Depths count down from the host's top, which is the highest atom of its own elements in the slab at rest, outside any loose molecule, and are negative above that. Bonds are judged by distance.", "first_atoms_near_the_line_of_flight_in_r²SCAN": [{"atom": "S", "depth_Å": 0.0, "off_the_line_by_Å": 1.44, "bonded_to": "3 Mo", "its_shortest_bond_Å": 2.4, "Bader_charge_e": -0.65}, {"atom": "S", "depth_Å": 0.0, "off_the_line_by_Å": 1.89, "bonded_to": "3 Mo", "its_shortest_bond_Å": 2.4, "Bader_charge_e": -0.65}, {"atom": "Mo", "depth_Å": 1.56, "off_the_line_by_Å": 1.42, "bonded_to": "6 S", "its_shortest_bond_Å": 2.4, "Bader_charge_e": 1.29}, {"atom": "Mo", "depth_Å": 1.56, "off_the_line_by_Å": 1.91, "bonded_to": "6 S", "its_shortest_bond_Å": 2.4, "Bader_charge_e": 1.29}], "outcome_in_r²SCAN": "The H goes right through the slab, and keeps 24.94 eV (99.7% of its energy). Nothing else leaves within 76 fs. No bond is left broken or new.", "the_trajectory_in_r²SCAN": {"fs": 76, "steps": 121, "its_closest_approaches_Å": {"Mo": 1.45, "S": 1.42}, "what_came_clear": [{"what": "H", "through": "the back", "clear_after_fs": 13, "kinetic_energy_far_away_eV": 24.94, "degrees_from_the_normal": 7, "turned_by_degrees": 7, "cost_of_the_rest_of_its_way_when_taken_out_eV": 0.04}], "greatest_kinetic_energy_of_one_of_the_slab's_atoms_eV": {"S": {"in_the_trajectory": 0.01, "from_a_head-on_collision_of_two_free_atoms": 2.96}, "Mo": {"in_the_trajectory": 0.01, "from_a_head-on_collision_of_two_free_atoms": 1.03}}, "where_the_energy_is_at_the_end_eV": {"the_motion_of_all_that_left": 24.94, "the_motion_of_all_that_stayed": 0.01, "potential_energy": 0.02, "taken_up_by_friction": 0.0, "lost_in_changes_of_electronic_state": 0.0, "lost_by_the_total's_error": 0.04}, "some_steps": {"columns": ["fs", "the projectile's depth, Å", "its kinetic energy, eV", "its nearest atom, Å", "the slab's kinetic energy, eV", "the potential energy, eV"], "rows": [[0.1, -2.66, 25.05, "S 3.02", 0.0, -0.05], [1.0, -2.03, 25.08, "S 2.49", 0.0, -0.08], [1.9, -1.4, 25.15, "S 2.01", 0.0, -0.15], [2.9, -0.77, 25.22, "S 1.63", 0.0, -0.22], [3.8, -0.14, 24.72, "S 1.43", 0.0, 0.28], [4.7, 0.49, 24.46, "S 1.50", 0.0, 0.52], [5.6, 1.12, 24.42, "Mo 1.49", 0.01, 0.56], [6.1, 1.48, 24.45, "Mo 1.45", 0.01, 0.53], [7.4, 2.37, 24.63, "S 1.63", 0.02, 0.33], [9.3, 3.62, 24.96, "S 1.60", 0.03, -0.01], [10.2, 4.25, 25.11, "S 1.92", 0.03, -0.16], [12.0, 5.5, 25.0, "S 2.88", 0.02, -0.06], [54.7, null, null, null, 0.02, 0.01]]}}, "the_hardest_collision": {"about": "The step with the greatest force on the projectile, before anything had left. Its potential energy counts from the slab at rest and the projectile far away, and is a single point in each method on r²SCAN's structures.", "fs": 6.1, "depth_Å": 1.48, "nearest_atom": "Mo", "distance_Å": 1.45, "r²SCAN_force_eV_per_Å": 5.2, "the_projectile's_kinetic_energy_eV": 24.45, "potential_energy_eV": {"r²SCAN": 0.53, "r²SCAN+rVV10": 0.49, "PBEsol": 0.33, "RPBE": 0.78}, "the_methods'_spread": "0.45 eV, which is 2% of the impact's energy"}, "tests": [{"test": "The whole impact again in PBEsol, on the slab relaxed in that at the same lattice", "outcome": "The H goes right through the slab, and keeps 25.01 eV (100.0% of its energy). Nothing else leaves within 76 fs. No bond is left broken or new.", "the_fastest_recoil_eV": 0.01}, {"test": "The whole impact again in RPBE, on the slab relaxed in that at the same lattice", "outcome": "The H goes right through the slab, and keeps 24.94 eV (99.7% of its energy). Nothing else leaves within 76 fs. No bond is left broken or new.", "the_fastest_recoil_eV": 0.01}], "starting_structure": {"about": "36 atoms at and beneath the first contact, relaxed in r²SCAN. All places are in Cartesian Å, with x and y from the aim, and z from the host's top. The line of flight crosses x = y = 0 at z = 2.00.", "cell": [[-19.039, 0.0, 0.0], [-9.52, -16.488, 0.0], [0.0, 0.0, 17.1]], "r²SCAN_gap_on_these_k-points_eV": 1.78, "atoms": ["S 0.26 -1.41 0.00", "S -1.33 1.34 0.00", "S 1.84 1.34 0.00", "S -2.92 -1.41 0.00", "S 3.43 -1.41 0.00", "S 0.26 4.08 0.00", "S -1.33 -4.16 0.00", "S 1.84 -4.16 0.00", "S -4.50 1.34 0.00", "S -2.92 4.08 0.00", "S 5.02 1.34 0.00", "S 3.43 4.08 0.00", "Mo -1.33 -0.50 -1.56", "Mo 1.84 -0.50 -1.56", "Mo 0.26 2.25 -1.56", "Mo 0.26 -3.25 -1.56", "Mo -2.92 2.25 -1.56", "Mo 3.43 2.25 -1.56", "Mo -2.92 -3.25 -1.56", "Mo -4.50 -0.50 -1.56", "Mo 3.43 -3.25 -1.56", "Mo 5.02 -0.50 -1.56", "Mo -1.33 5.00 -1.56", "Mo 1.84 5.00 -1.56", "S 0.26 -1.41 -3.11", "S -1.33 1.33 -3.11", "S 1.84 1.33 -3.11", "S -2.92 -1.41 -3.11", "S 3.43 -1.41 -3.11", "S 0.26 4.08 -3.11", "S -1.33 -4.16 -3.11", "S 1.84 -4.16 -3.11", "S -4.50 1.33 -3.11", "S -2.92 4.08 -3.11", "S 5.02 1.33 -3.11", "S 3.43 4.08 -3.11"]}, "notes_on_the_results": {"doubts": ["The total energy's final error, of 0.04 eV (under 1% of the impact's energy), is over a tenth of the little that the projectile lost."]}, "run_times": ["r²SCAN relaxation in VASP (108 atoms): 1,553 s on 32 vCPUs (AMD EPYC).", "single points of a free atom or molecule in VASP, in several spin states (r²SCAN) (1 atoms): 30 s on 16 vCPUs (AMD EPYC).", "a leg of a r²SCAN trajectory in VASP, 4 runs (109 atoms): 5,817 to 7,752 s each on 32 vCPUs (AMD EPYC).", "single points in VASP (r²SCAN, r²SCAN+rVV10, PBEsol, RPBE), 2 runs (108 to 109 atoms): 1,070 to 1,325 s each on 32 vCPUs (AMD EPYC, Intel Xeon).", "single points of a free atom or molecule in VASP, in several spin states (r²SCAN, r²SCAN+rVV10, PBEsol, RPBE) (1 atoms): 65 s on 16 vCPUs (AMD EPYC).", "r²SCAN single point in VASP, with Bader's charges by critic2 (108 atoms): 309 s on 32 vCPUs (AMD EPYC).", "PBEsol relaxation in VASP (108 atoms): 697 s on 32 vCPUs (Intel Xeon).", "single points of a free atom or molecule in VASP, in several spin states (PBEsol) (1 atoms): 28 s on 16 vCPUs (AMD EPYC).", "a leg of a PBEsol trajectory in VASP, 3 runs (109 atoms): 2,670 to 7,250 s each on 32 vCPUs (AMD EPYC).", "RPBE relaxation in VASP (108 atoms): 735 s on 32 vCPUs (AMD EPYC).", "single points of a free atom or molecule in VASP, in several spin states (RPBE) (1 atoms): 24 s on 16 vCPUs (AMD EPYC).", "a leg of a RPBE trajectory in VASP, 2 runs (109 atoms): 6,066 to 7,407 s each on 32 vCPUs (AMD EPYC, Intel Xeon)."]}